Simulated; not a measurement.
{"series": "Paramagnetic pairs with Ga on a site of Ge in rutile GeO₂, at the charge 0", "what_changes": "its partner (a small v is a vacancy)", "about": "These values are gathered from the members' own records, and the series may have further members that aren't given here. A pair of members is compared in the methods that have both. The methods disagree on it if two put it in opposite orders, each by more than any stated margin, and it's otherwise too close to tell if one is within that margin. Signs are counted likewise. A percentage is null where the mean size is within the margin. Agreement between methods doesn't show that they're right.", "quantities": [{"quantity": "the principal hyperfine coupling of ⁷³Ge, for the shell and along the axis where it's largest in HSE06, in MHz", "methods_and_checks": ["These are calculated by DFT in VASP, in HSE06, a dielectric-dependent PBE0, r²SCAN and PBEsol, all at HSE06's static structure, with no spin–orbit coupling. Even in the hybrids, a small isotropic part can be off by tens of per cent or more for that reason, as each record's tests on radicals show. Each cell has one k-point. For the same spin density a coupling goes as 1/S. Against measured couplings, HSE06's median error in size was 7% for nuclei other than transition-metal guests' own, which passed our check, and 39% for those, which missed it: d³ and d⁵ ions were too small, and the d⁷ and d⁸ ions of Co, Ni and Cu too large."], "members": [{"member": "Al_Ge, S = 1", "HSE06": 4.68, "DD-PBE0": 4.62, "r²SCAN": 5.03, "PBEsol": 5.02}, {"member": "Ga_Ge, S = 1", "HSE06": 5.01, "DD-PBE0": 4.94, "r²SCAN": 5.32, "PBEsol": 5.11}, {"member": "Si_Ge, S = 1/2", "HSE06": 4.65, "DD-PBE0": 4.58, "r²SCAN": 5.23, "PBEsol": 4.58}, {"member": "v_O, S = 1/2", "note": "never the lowest charge", "HSE06": -459.0, "DD-PBE0": -459.0, "r²SCAN": -442.0, "PBEsol": -404.0}], "agreement": {"margin": 1.0, "all methods": {"on_each_member's_sign": {"agree": 4, "disagree": 0}, "on_each_pair's_order": {"agree": 3, "disagree": 0, "too_close_to_tell": 3}}, "DD-PBE0 against HSE06": {"on_each_member's_sign": {"agree": 4, "disagree": 0}, "on_each_pair's_order": {"agree": 3, "disagree": 0, "too_close_to_tell": 3}, "mean_difference": -0.05, "mean_absolute_difference_as_percent_of_the_mean_size": 0.0, "mean_absolute_difference_in_changes_between_members_as_percent_of_their_mean_size": 0.0}, "r²SCAN against HSE06": {"on_each_member's_sign": {"agree": 4, "disagree": 0}, "on_each_pair's_order": {"agree": 3, "disagree": 0, "too_close_to_tell": 3}, "mean_difference": 4.56, "mean_absolute_difference_as_percent_of_the_mean_size": 3.9, "mean_absolute_difference_in_changes_between_members_as_percent_of_their_mean_size": 3.6}, "PBEsol against HSE06": {"on_each_member's_sign": {"agree": 4, "disagree": 0}, "on_each_pair's_order": {"agree": 3, "disagree": 0, "too_close_to_tell": 3}, "mean_difference": 13.8, "mean_absolute_difference_as_percent_of_the_mean_size": 11.7, "mean_absolute_difference_in_changes_between_members_as_percent_of_their_mean_size": 11.9}}}, {"quantity": "the principal hyperfine coupling of ¹⁷O, for the shell and along the axis where it's largest in HSE06, in MHz", "methods_and_checks": ["These are calculated by DFT in VASP, in HSE06, a dielectric-dependent PBE0, r²SCAN and PBEsol, all at HSE06's static structure, with no spin–orbit coupling. Even in the hybrids, a small isotropic part can be off by tens of per cent or more for that reason, as each record's tests on radicals show. Each cell has one k-point. For the same spin density a coupling goes as 1/S. Against measured couplings, HSE06's median error in size was 7% for nuclei other than transition-metal guests' own, which passed our check, and 39% for those, which missed it: d³ and d⁵ ions were too small, and the d⁷ and d⁸ ions of Co, Ni and Cu too large."], "members": [{"member": "Al_Ge, S = 1", "HSE06": -155.0, "DD-PBE0": -156.0, "r²SCAN": -156.0, "PBEsol": -88.2}, {"member": "Ga_Ge, S = 1", "HSE06": -157.0, "DD-PBE0": -157.0, "r²SCAN": -154.0, "PBEsol": -83.6}, {"member": "Si_Ge, S = 1/2", "HSE06": -298.0, "DD-PBE0": -298.0, "r²SCAN": -213.0, "PBEsol": -122.0}, {"member": "v_O, S = 1/2", "note": "never the lowest charge", "HSE06": -153.0, "DD-PBE0": -153.0, "r²SCAN": -150.0, "PBEsol": -140.0}], "agreement": {"margin": 1.0, "all methods": {"on_each_member's_sign": {"agree": 4, "disagree": 0}, "on_each_pair's_order": {"agree": 2, "disagree": 4}}, "DD-PBE0 against HSE06": {"on_each_member's_sign": {"agree": 4, "disagree": 0}, "on_each_pair's_order": {"agree": 5, "disagree": 0, "too_close_to_tell": 1}, "mean_difference": -0.25, "mean_absolute_difference_as_percent_of_the_mean_size": 0.1, "mean_absolute_difference_in_changes_between_members_as_percent_of_their_mean_size": 0.7}, "r²SCAN against HSE06": {"on_each_member's_sign": {"agree": 4, "disagree": 0}, "on_each_pair's_order": {"agree": 5, "disagree": 1}, "mean_difference": 22.5, "mean_absolute_difference_as_percent_of_the_mean_size": 12.1, "mean_absolute_difference_in_changes_between_members_as_percent_of_their_mean_size": 59.0}, "PBEsol against HSE06": {"on_each_member's_sign": {"agree": 4, "disagree": 0}, "on_each_pair's_order": {"agree": 2, "disagree": 4}, "mean_difference": 82.3, "mean_absolute_difference_as_percent_of_the_mean_size": 43.1, "mean_absolute_difference_in_changes_between_members_as_percent_of_their_mean_size": 113.4}}}]}